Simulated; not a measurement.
{"series": "Core-level shifts of Cu in α-Al₂O₃", "what_changes": "its site, its partner and the charge", "about": "These values are gathered from the members' own records, and the series may have further members that aren't given here. A pair of members is compared in the methods that have both. The methods disagree on it if two put it in opposite orders, each by more than any stated margin, and it's otherwise too close to tell if one is within that margin. Signs are counted likewise. A percentage is null where the mean size is within the margin. Agreement between methods doesn't show that they're right.", "quantities": [{"quantity": "its Cu 2p shift, against the line of Cu_Al(-2) in the same crystal, in eV", "methods_and_checks": ["Each is a ΔSCF shift in VASP, with a whole core hole, on r²SCAN's structure in a cell of 190 sites, and is positive for a higher binding energy. A small v is a vacancy. This method missed its lab check: r²SCAN's shifts of hosts' atoms were a mean 56% off those measured for the same bonds at surfaces, at interfaces and in films, mostly too large at charged defects and too small at neutral ones, and its shifts of guests were 89% off. That of Si–H in silicon had the wrong sign, and no metal's line was checked."], "members": [{"member": "C_O–Cu_i(-1)", "note": "The Cu has 1 C at 1.89 Å, 5 O at 2.02 to 2.32 Å and 2 Al at 2.16 to 2.21 Å.", "r²SCAN": 1.57, "HSE06": 1.58, "PBEsol": 1.56}, {"member": "Ca_Al–Cu_i(0)", "note": "The Cu has 6 O at 2.01 to 2.13 Å and 2 Al at 2.17 to 2.29 Å.", "r²SCAN": 2.44, "HSE06": 2.49, "PBEsol": 2.37}, {"member": "Cu_i(+1)", "note": "The Cu has 6 O at 2.06 Å and 2 Al at 2.18 to 2.19 Å.", "r²SCAN": 2.78, "HSE06": 2.84, "PBEsol": 2.71}, {"member": "Ga_Al–Cu_i(+1)", "note": "The Cu has 6 O at 2.05 to 2.07 Å and 2 Al at 2.18 to 2.20 Å.", "r²SCAN": 2.72, "HSE06": 2.77, "PBEsol": 2.65}, {"member": "La_Al–Cu_i(+1)", "note": "The Cu has 6 O at 2.02 to 2.12 Å and 2 Al at 2.17 to 2.26 Å.", "r²SCAN": 2.71, "HSE06": 2.76, "PBEsol": 2.64}, {"member": "Mg_Al–Cu_i(0)", "note": "The Cu has 6 O at 2.08 Å, 1 Mg at 2.15 Å and 1 Al at 2.19 Å.", "r²SCAN": 2.24, "HSE06": 2.3, "PBEsol": 2.17}, {"member": "N_O–Cu_i(0)", "note": "The Cu has 1 N at 1.92 Å, 5 O at 2.04 to 2.18 Å and 2 Al at 2.16 to 2.20 Å.", "r²SCAN": 2.16, "HSE06": 2.2, "PBEsol": 2.13}, {"member": "Zn_Al–Cu_i(0)", "note": "The Cu has 6 O at 2.00 to 2.14 Å and 2 Al at 2.17 to 2.31 Å.", "r²SCAN": 2.44, "HSE06": 2.49, "PBEsol": 2.37}], "agreement": {"margin": 0.1, "all methods": {"on_each_member's_sign": {"agree": 8, "disagree": 0}, "on_each_pair's_order": {"agree": 23, "disagree": 0, "too_close_to_tell": 5}}, "HSE06 against r²SCAN": {"on_each_member's_sign": {"agree": 8, "disagree": 0}, "on_each_pair's_order": {"agree": 23, "disagree": 0, "too_close_to_tell": 5}, "mean_difference": 0.0462, "mean_absolute_difference_as_percent_of_the_mean_size": 1.9, "mean_absolute_difference_in_changes_between_members_as_percent_of_their_mean_size": 3.5}, "PBEsol against r²SCAN": {"on_each_member's_sign": {"agree": 8, "disagree": 0}, "on_each_pair's_order": {"agree": 23, "disagree": 0, "too_close_to_tell": 5}, "mean_difference": -0.0575, "mean_absolute_difference_as_percent_of_the_mean_size": 2.4, "mean_absolute_difference_in_changes_between_members_as_percent_of_their_mean_size": 4.9}}}]}